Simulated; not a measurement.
{"property": "how strain changes a point defect's energies", "host": "SiGe ordered as zinc blende", "formula": "SiGe", "defect": "a vacancy of Ge paired with a vacancy of Si", "symbol": "v_Ge–v_Si", "method": "Plane-wave PAW DFT, in a supercell of 256 sites with one k-point away from Γ, Gaussian smearing of 0.01 eV and no symmetry, at 0 K and without vibrations, dispersion or spin–orbit coupling. Each charge starts from its own lowest site, structure and spin, which a search of many sites, rebonded shapes and random moves had found in r²SCAN and HSE06, without strain and with an older build. Other low shapes or spins were tried again here, and any that came lower was taken. HSE06 relaxed the atoms to 0.005 eV/Å without strain, and to 0.01 at each strain of the series. DD-r²SCAN, r²SCAN and HSEsol each moved the atoms again, without strain. Each method has its own lattice and elastic constants, and its cutoff's middle is 390 eV in HSE06, 450 eV in DD-r²SCAN, 450 eV in r²SCAN and 570 eV in HSEsol. DD-r²SCAN is a dielectric-dependent global hybrid on r²SCAN, whose 7.7% of exact exchange is the inverse of r²SCAN's optical permittivity. G₀W₀ gives only the slope of the host's gap, on r²SCAN's orbitals and lattice and among 6×6×6 k-points. Each relaxed cell was searched for lower electronic states, with an open shell's net spin held. A strained one starts from the unstrained structure and magnetic order, so another form may come lower under strain. Dipoles come from the stress less the perfect supercell's, averaged over the defect's own symmetry. Charged formation energies have Kumagai and Oba's correction, with r²SCAN's static permittivity and its slope in the strain. Their dipoles take the band edge's own slope, in place of the program's estimated offset.", "known_error": "Against measurements, and as a share of their mean size, HSE06 missed the volumes of 12 dopants in Si, Ge, GaAs and diamond by 20% on average, the pressure shifts of 16 levels in Si, Ge, GaAs and InP by 19%, and the traceless dipoles of 6 defects in Si and diamond by 26%, with every clear sign right. Most of those levels' shifts are largely the band's own. No other host was checked, and so no oxide or nitride.", "definitions": "Strain and stress are positive in tension. The conventional cell's a lies along x and its b in the plane of x and y, and tensors are listed as xx, yy, zz, yz, xz and xy. The elastic dipole is minus the formation energy's slope in the strain, with the atoms' chemical potentials fixed. The relaxation volume is that energy's slope in the pressure, where 1 Å³ is 6.24 meV/GPa. It's the crystal's change of volume at a fixed number of sites. An atom's listed neighbours are only its nearest, and may leave out bonds that are over about a tenth longer. So these volumes and the series leave out the new site that a vacancy's atom may take elsewhere, which its formation volume and enthalpy would include. A charged defect's values depend on where its electrons go, and have the Fermi level tied to the valence band's top unless they name the conduction band. Where a strain splits either edge, dipoles and slopes take its mean, while the series takes the highest valence state and the lowest conduction one. Under biaxial strain the crystal is a film on the named plane with a free face, and under uniaxial stress a bar along the named direction with free sides, both by linear elasticity. Slopes are for the printed orientation under each equivalent plane or direction. The series takes at each sign the one that lowers the energy most, as if the defect could turn. Each charge is oriented and turned by itself, so the difference of two charges' printed slopes needn't be a level's.", "notes": ["At the charge -1: Another spin lay close in the search, so the spin is uncertain.", "At the charge -2: Another spin lay close in the search, so the spin is uncertain.", "At the charge -3: Another spin lay close in the search, so the spin is uncertain.", "By the search it can also take the charge 0 and +1, at which it wasn't strained.", "DD-r²SCAN has no value for the charge -1, since its spin was shared out differently.", "r²SCAN has no value for the charge -1, since its spin was shared out differently.", "At a biaxial strain of -2% in HSE06, the charge -1 may have changed its form, as an atom moved 0.45 Å.", "At a biaxial strain of -1% in HSE06, the charge -1 may have changed its form, as an atom moved 0.44 Å.", "At a uniaxial strain of -1% in HSE06, the charge -1 may have changed its form, as an atom moved 0.45 Å.", "At a biaxial strain of -2% in HSE06, the charge -3 may have changed its form, as an atom moved 0.44 Å and its energy is 22 meV lower than the stresses account for.", "At a uniaxial strain of -1% in HSE06, the charge -3 may have changed its form, as an atom moved 0.43 Å."], "host_crystal": {"space_group": "F-43m", "a_b_c_Å": {"HSE06": [5.551, 5.551, 5.551], "DD-r²SCAN": [5.539, 5.539, 5.539], "r²SCAN": [5.547, 5.547, 5.547], "HSEsol": [5.514, 5.514, 5.514]}, "volume_per_atom_Å3": {"HSE06": 21.38, "DD-r²SCAN": 21.24, "r²SCAN": 21.33, "HSEsol": 20.96}, "bulk_modulus_GPa": {"HSE06": 85, "DD-r²SCAN": 87, "r²SCAN": 84, "HSEsol": 90}, "elastic_constants_in_HSE06_GPa": {"C11": 150, "C12": 53, "C44": 76}, "band_gap_eV": {"HSE06": 1.1, "DD-r²SCAN": 1.08, "r²SCAN": 0.77, "HSEsol": 1.0}, "gap_under_pressure_meV_per_GPa": {"HSE06": -17.6, "DD-r²SCAN": -16.5, "r²SCAN": -17.5, "HSEsol": -16.8, "G₀W₀": -11.4}, "dipole_to_add_per_unit_charge_for_the_conduction_band_in_HSE06_eV": [-1.5, -1.5, -1.5, 0.0, 0.0, 0.0]}, "states": [{"charge": -1, "net_spin_μB": 1, "structure_in_HSE06": {"point_group_within_0.04_Å": "1", "in_words": "A site of Ge, which in the perfect crystal has 4 neighbours at a mean 2.40 Å, is empty, with 1 Si at 1.61 Å and 2 Si at 2.10 Å from its middle. A site of Si, which in the perfect crystal has 4 neighbours at a mean 2.40 Å, is empty, with 2 Ge at 2.08 to 2.13 Å and 1 Ge at 2.35 Å from its middle. The host's other largest moves are Si by 0.86 Å, Si by 0.44 Å, Si by 0.42 Å and Ge by 0.39 Å. The largest moments, in μB, are 0.39 on Ge.", "nearest_atoms_Å": ["Si 1.73 0.00 -1.71", "Ge -2.06 -0.39 1.83", "Si -0.42 -1.76 -2.11", "Si 2.13 -1.76 0.41", "Ge -2.09 1.84 -0.44", "Ge 0.64 2.04 2.07"]}, "elastic_dipole_eV": {"HSE06": [-11.8, -25.6, -18.2, 13.9, 2.4, -7.4], "HSEsol": [-13.7, -27.6, -20.1, 14.1, 2.2, -7.6]}, "relaxation_volume_Å3": {"HSE06": -34.8, "HSEsol": -36.6}, "relaxation_volume_with_the_Fermi_level_at_the_conduction_band_Å3": {"HSE06": -32.0, "HSEsol": -33.9}, "slopes_of_the_formation_energy": {"meV_per_%_of_biaxial_strain": {"(0 0 1)": {"HSE06": 245, "HSEsol": 264}, "(0 1 0)": {"HSE06": 118, "HSEsol": 135}, "(1 0 0)": {"HSE06": 354, "HSEsol": 375}}, "meV_per_%_of_strain_under_uniaxial_stress": {"[1 1 0]": {"HSE06": 194, "HSEsol": 206}, "[1 -1 0]": {"HSE06": 41, "HSEsol": 47}, "[1 0 -1]": {"HSE06": 82, "HSEsol": 88}, "[0 1 1]": {"HSE06": 26, "HSEsol": 32}, "[0 1 -1]": {"HSE06": 315, "HSEsol": 327}, "[1 0 1]": {"HSE06": 31, "HSEsol": 41}}}}, {"charge": -2, "net_spin_μB": 0, "structure_in_HSE06": {"point_group_within_0.04_Å": "3m", "in_words": "A site of Ge, which in the perfect crystal has 4 neighbours at a mean 2.40 Å, is empty, with 3 Si at 2.09 Å from its middle. A site of Si, which in the perfect crystal has 4 neighbours at a mean 2.40 Å, is empty, with 3 Ge at 2.13 Å from its middle. The host's other largest moves are Si by 0.32 Å, Si by 0.32 Å and Si by 0.32 Å. The largest moments, in μB, are 0.28 on Si, 0.27 on Si, 0.27 on Si and -0.25 on Ge.", "nearest_atoms_Å": ["Si -0.47 -1.92 -1.92", "Si 1.92 0.48 -1.92", "Si 1.92 -1.92 0.47", "Ge -1.93 1.93 -0.51", "Ge 0.51 1.93 1.93", "Ge -1.94 -0.51 1.94"]}, "elastic_dipole_eV": {"HSE06": [-14.4, -14.4, -14.4, 2.3, -2.3, -2.3], "DD-r²SCAN": [-13.9, -13.9, -13.9, 2.2, -2.2, -2.2], "r²SCAN": [-14.2, -14.2, -14.2, 2.1, -2.1, -2.1], "HSEsol": [-16.8, -16.8, -16.8, 2.5, -2.5, -2.5]}, "relaxation_volume_Å3": {"HSE06": -27.0, "DD-r²SCAN": -25.7, "r²SCAN": -27.0, "HSEsol": -30.1}, "relaxation_volume_with_the_Fermi_level_at_the_conduction_band_Å3": {"HSE06": -21.4, "DD-r²SCAN": -20.4, "r²SCAN": -21.4, "HSEsol": -24.7}, "slopes_of_the_formation_energy": {"meV_per_%_of_biaxial_strain": {"(0 0 1), (0 1 0), (1 0 0)": {"HSE06": 186, "DD-r²SCAN": 180, "r²SCAN": 185, "HSEsol": 212}}, "meV_per_%_of_strain_under_uniaxial_stress": {"[1 1 0], [0 1 -1], [1 0 1]": {"HSE06": 113, "DD-r²SCAN": 110, "r²SCAN": 111, "HSEsol": 127}, "[1 -1 0], [1 0 -1], [0 1 1]": {"HSE06": 65, "DD-r²SCAN": 64, "r²SCAN": 68, "HSEsol": 76}}}}, {"charge": -3, "net_spin_μB": 1, "structure_in_HSE06": {"point_group_within_0.04_Å": "m", "in_words": "A site of Ge, which in the perfect crystal has 4 neighbours at a mean 2.40 Å, is empty, with 1 Si at 1.61 Å and 2 Si at 2.07 to 2.08 Å from its middle. A site of Si, which in the perfect crystal has 4 neighbours at a mean 2.40 Å, is empty, with 3 Ge at 2.04 to 2.08 Å from its middle. The host's other largest moves are Si by 0.83 Å, Si by 0.41 Å, Si by 0.41 Å and Ge by 0.37 Å. The largest moments, in μB, are 0.21 on Ge and 0.20 on Ge.", "nearest_atoms_Å": ["Si 1.70 -1.69 0.07", "Ge -1.88 1.88 -0.47", "Si -0.44 -2.06 -1.77", "Si 2.06 0.44 -1.77", "Ge -1.87 -0.48 1.95", "Ge 0.48 1.87 1.95"]}, "elastic_dipole_eV": {"HSE06": [-17.6, -17.6, -20.8, 5.0, -5.0, 1.9], "DD-r²SCAN": [-16.8, -16.8, -20.0, 4.7, -4.7, 2.3], "r²SCAN": [-16.1, -16.1, -19.4, 4.4, -4.4, 2.5], "HSEsol": [-19.7, -19.7, -22.7, 5.1, -5.1, 1.8]}, "relaxation_volume_Å3": {"HSE06": -35.1, "DD-r²SCAN": -32.9, "r²SCAN": -32.7, "HSEsol": -36.9}, "relaxation_volume_with_the_Fermi_level_at_the_conduction_band_Å3": {"HSE06": -26.7, "DD-r²SCAN": -25.0, "r²SCAN": -24.2, "HSEsol": -28.9}, "slopes_of_the_formation_energy": {"meV_per_%_of_biaxial_strain": {"(0 0 1)": {"HSE06": 205, "DD-r²SCAN": 195, "r²SCAN": 186, "HSEsol": 226}, "(0 1 0), (1 0 0)": {"HSE06": 259, "DD-r²SCAN": 249, "r²SCAN": 242, "HSEsol": 278}}, "meV_per_%_of_strain_under_uniaxial_stress": {"[1 1 0]": {"HSE06": 79, "DD-r²SCAN": 70, "r²SCAN": 64, "HSEsol": 89}, "[1 -1 0]": {"HSE06": 119, "DD-r²SCAN": 118, "r²SCAN": 116, "HSEsol": 127}, "[1 0 -1], [0 1 1]": {"HSE06": 72, "DD-r²SCAN": 71, "r²SCAN": 71, "HSEsol": 80}, "[0 1 -1], [1 0 1]": {"HSE06": 177, "DD-r²SCAN": 169, "r²SCAN": 163, "HSEsol": 186}}}}], "levels": [{"transition": "(-1/-2)", "above_the_valence_band_eV": {"HSE06": 0.65, "HSEsol": 0.67}, "growth_of_its_distance_from_the_valence_band_meV_per_GPa": {"HSE06": 49, "HSEsol": 40}, "growth_of_its_distance_from_the_conduction_band_meV_per_GPa": {"HSE06": -66, "HSEsol": -57}}, {"transition": "(-2/-3)", "notes": ["In DD-r²SCAN and r²SCAN it lies outside the gap."], "above_the_valence_band_eV": {"HSE06": 1.06, "DD-r²SCAN": 1.08, "r²SCAN": 0.89, "HSEsol": 0.98}, "growth_of_its_distance_from_the_valence_band_meV_per_GPa": {"HSE06": -51, "DD-r²SCAN": -45, "r²SCAN": -35, "HSEsol": -43}, "growth_of_its_distance_from_the_conduction_band_meV_per_GPa": {"HSE06": 33, "DD-r²SCAN": 29, "r²SCAN": 18, "HSEsol": 26}}], "agreement_of_the_methods": "Each of the defect's volumes and slopes has 2 to 4 methods. Of the 28 that aren't close to zero, they agree on every sign, and their range is a median 13% of the largest size. They agree on the order of the charges' volumes.", "series_in_HSE06": {"hydrostatic_pressure": {"volume_change_%": [-1.5, 0.0, 1.5], "pressure_GPa": [1.32, 0.0, -1.23], "band_gap_eV": [1.074, 1.096, 1.118], "charge_-1": {"change_in_formation_energy_meV": [-299, 0, 257], "mean_distance_from_an_empty_site_of_Ge_to_its_neighbours_Å": [1.905, 1.934, 1.971], "mean_distance_from_an_empty_site_of_Si_to_its_neighbours_Å": [2.136, 2.187, 2.242]}, "charge_-2": {"change_in_formation_energy_meV": [-239, 0, 193], "mean_distance_from_an_empty_site_of_Ge_to_its_neighbours_Å": [2.035, 2.088, 2.145], "mean_distance_from_an_empty_site_of_Si_to_its_neighbours_Å": [2.081, 2.127, 2.172]}, "charge_-3": {"change_in_formation_energy_meV": [-304, 0, 262], "mean_distance_from_an_empty_site_of_Ge_to_its_neighbours_Å": [1.884, 1.92, 1.965], "mean_distance_from_an_empty_site_of_Si_to_its_neighbours_Å": [2.029, 2.067, 2.109]}, "(-1/-2)_above_the_valence_band_eV": [0.708, 0.648, 0.584], "(-2/-3)_above_the_valence_band_eV": [0.995, 1.06, 1.128], "notes": ["At +1.5%, (-2/-3) lies in the conduction band, so the charge -3 isn't stable in the gap there, though the supercell holds it."]}, "biaxial_strain_on_(0 0 1)_unless_another_is_named": {"strain_%": [-2.0, -1.0, 0.0, 1.0, 2.0], "stress_GPa": [-3.53, -1.71, 0.0, 1.6, 3.09], "volume_change_per_unit_strain": 1.29, "band_gap_eV": [0.855, 0.977, 1.096, 0.923, 0.755], "rise_of_the_valence_top_beyond_its_mean_slope_meV": [99, 47, 0, 88, 174], "what_spin–orbit_coupling_would_add_to_that_rise_meV": [1, 0, 0, -29, -40], "charge_-1": {"plane": ["(1 0 0)", "(1 0 0)", null, "(0 1 0)", "(0 1 0)"], "change_in_formation_energy_meV": [-1059, -465, 0, 6, -29], "mean_distance_from_an_empty_site_of_Ge_to_its_neighbours_Å": [1.967, 1.982, 1.934, 1.969, 2.012], "mean_distance_from_an_empty_site_of_Si_to_its_neighbours_Å": [2.101, 2.133, 2.187, 2.226, 2.266]}, "charge_-2": {"change_in_formation_energy_meV": [-709, -315, 0, -23, -105], "mean_distance_from_an_empty_site_of_Ge_to_its_neighbours_Å": [1.996, 2.042, 2.088, 2.139, 2.186], "mean_distance_from_an_empty_site_of_Si_to_its_neighbours_Å": [2.052, 2.088, 2.127, 2.167, 2.208]}, "charge_-3": {"plane": ["(0 1 0)", "(0 1 0)", null, "(0 0 1)", "(0 0 1)"], "change_in_formation_energy_meV": [-1177, -507, 0, -118, -306], "mean_distance_from_an_empty_site_of_Ge_to_its_neighbours_Å": [1.949, 1.915, 1.92, 1.956, 1.995], "mean_distance_from_an_empty_site_of_Si_to_its_neighbours_Å": [1.995, 2.024, 2.067, 2.085, 2.118]}, "(-1/-2)_above_the_valence_band_eV": [0.998, 0.798, 0.648, 0.618, 0.572], "notes": ["At -2%, (-1/-2) lies in the conduction band, so the charge -2 isn't stable in the gap there, though the supercell holds it.", "At -2%, the two levels of the charge -2 are in reverse order, so it isn't stable at any Fermi level there.", "At +1% and +2%, (-2/-3) lies in the conduction band, so the charge -3 isn't stable in the gap there, though the supercell holds it."], "(-2/-3)_above_the_valence_band_eV": [0.592, 0.868, 1.06, 0.966, 0.859]}, "uniaxial_stress_along_[1 1 0]_unless_another_is_named": {"strain_%": [-1.0, 0.0, 1.0], "stress_GPa": [-1.62, 0.0, 1.55], "volume_change_per_unit_strain": 0.62, "band_gap_eV": [0.991, 1.096, 1.006], "rise_of_the_valence_top_beyond_its_mean_slope_meV": [71, 0, 42], "what_spin–orbit_coupling_would_add_to_that_rise_meV": [-24, 0, -8], "charge_-1": {"direction": ["[0 1 -1]", null, "[0 1 1]"], "change_in_formation_energy_meV": [-437, 0, -28], "mean_distance_from_an_empty_site_of_Ge_to_its_neighbours_Å": [1.994, 1.934, 1.944], "mean_distance_from_an_empty_site_of_Si_to_its_neighbours_Å": [2.153, 2.187, 2.2]}, "charge_-2": {"direction": ["[1 1 0]", null, "[1 -1 0]"], "change_in_formation_energy_meV": [-275, 0, -29], "mean_distance_from_an_empty_site_of_Ge_to_its_neighbours_Å": [2.063, 2.088, 2.107], "mean_distance_from_an_empty_site_of_Si_to_its_neighbours_Å": [2.105, 2.127, 2.141]}, "charge_-3": {"direction": ["[0 1 -1]", null, "[1 0 -1]"], "change_in_formation_energy_meV": [-501, 0, -67], "mean_distance_from_an_empty_site_of_Ge_to_its_neighbours_Å": [1.98, 1.92, 1.93], "mean_distance_from_an_empty_site_of_Si_to_its_neighbours_Å": [2.034, 2.067, 2.081]}, "(-1/-2)_above_the_valence_band_eV": [0.809, 0.648, 0.647], "(-2/-3)_above_the_valence_band_eV": [0.834, 1.06, 1.023], "notes": ["At +1%, (-2/-3) lies in the conduction band, so the charge -3 isn't stable in the gap there, though the supercell holds it."]}}, "run_times": ["r²SCAN relaxation and search for lower states of the perfect supercell, in the DFT code (256 atoms): 131 s on 32 vCPUs (AMD EPYC).", "r²SCAN relaxation, in the DFT code, 9 runs (254 atoms): 318 to 1,581 s each on 16 vCPUs (AMD EPYC, Intel Xeon).", "HSE06 relaxation and search for lower states of the perfect supercell, in the DFT code (256 atoms): 55 s on one H200.", "HSE06 relaxation, in the DFT code, 6 runs (254 atoms): 26 to 57 s each on one H200.", "HSE06 relaxation and search for lower states, in the DFT code, 4 runs (254 atoms): 62 to 128 s each on one H200.", "HSE06 relaxations and searches for lower states under strain of the perfect supercell, in the DFT code, 7 runs (256 atoms): 92 to 180 s each on one H200.", "HSE06 relaxations and searches for lower states under strain of the perfect supercell, in the DFT code, 2 runs (256 atoms): 103 to 205 s each on one H100.", "HSE06 relaxations and searches for lower states under strain, in the DFT code, 3 runs (254 atoms): 467 to 604 s each on one H200.", "DD-r²SCAN relaxation and search for lower states of the perfect supercell, in the DFT code (256 atoms): 74 s on one H200.", "DD-r²SCAN relaxation and search for lower states, in the DFT code, 3 runs (254 atoms): 105 to 161 s each on one H200.", "r²SCAN relaxation and search for lower states, in the DFT code, 3 runs (254 atoms): 514 to 1,081 s each on 32 vCPUs (Intel Xeon).", "HSEsol relaxation and search for lower states of the perfect supercell, in the DFT code (256 atoms): 88 s on one H200.", "HSEsol relaxation and search for lower states, in the DFT code, 2 runs (254 atoms): 107 to 220 s each on one H200.", "HSEsol relaxation and search for lower states, in the DFT code (254 atoms): 134 s on one H100."]}